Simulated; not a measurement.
{"material": "Pm-3m BaMoO₃(100) on P-6m2 InSe(0001)", "family": "metals on semiconductors and insulators", "design": {"substrate": "InSe P-6m2", "film": "BaMoO3", "fit": 1}, "method": "One abrupt interface between two stoichiometric slabs in vacuum, at 0 K, with the film strained to the substrate. Indices are on the axes of each space group's standard setting. Each crystal was relaxed beforehand in r²SCAN+rVV10 in VASP. The learned potential PET-MAD ranked its faces and endings, and with D3 chose the arrangement, and but for magnetic metals and some other magnets set the film's thinning and inner displacements and each slab's far face, which DFT holds as they are. r²SCAN+rVV10 in our DFT code (PAW, 480 eV, dipole correction) relaxed up to 6 Å on each side of the interface, and the same atoms of each slab alone, for up to three pairs of endings. The values are those of the pair with the highest work of separation less the cost of its two cuts, which is the potential's less what the bare slabs gain in DFT. Band edges are those of the unstrained bulk crystals in HSE06, plus any spin–orbit shift from r²SCAN in VASP, lined up by the atoms' potentials in each slab's middle, and followed to the interface along any field there.", "check_against_measurements": {"summary": "The barriers were compared with published measurements on 249 pairs, whatever face was measured and with a pair's two barriers related by its measured gap, and were 0.45 eV off for electrons and 0.53 for holes (root mean square), with the largest misses on wide gaps. Their differences between two substrates under one metal beat predicting none, though for electrons only narrowly without the gaps of over 5 eV, but those between two metals on one substrate didn't: they were 0.44 eV off against 0.38, though 70% of those measured at 0.2 eV or more had the right sign. The works were compared with those of 62 pairs, mostly from liquid drops on ceramics or glass and then raised by 28% (the median by which the solid metals' calculated surface energies exceed their liquids' measured surface tensions), and were 0.76 J/m² too high on average, most of all on nitrides, SiC and diamond, and their differences were worse than predicting none (1.04 against 0.54 J/m²). The dipole is unchecked. Where two metals' barriers were calculated to differ by 0.65 eV or more, the measured difference was typically a third of that, so a ranking of metals is the calculation's, and may not hold in real contacts. The 25 electron barriers that were calculated at 0.6 eV or less, with 1.5 eV or more for holes, were 0.5 eV too low on average. About a fifth of the library was added after this comparison: most of its magnets, ordered alloys and semimetals, every crystal of over 24 atoms, and those with Pr, Nd or a noble gas. Eleven electron barriers with those metals, seven of them Cr's, were then 0.77 eV off, or 0.43 without Cr on BN, which was 2.2 eV too low. Three more were stopped unfinished.", "properties": {"electron barrier": {"bar": "missed, with an error in a change of substrate of 0.63 eV, against a bar of 0.40 and 1.31 for predicting no change", "least_change_taken_as_resolved": "0.65 eV"}, "hole barrier": {"bar": "missed, with an error in a change of substrate of 0.80 eV, against a bar of 0.40 and 1.71 for predicting no change", "least_change_taken_as_resolved": "0.8 eV"}}, "failed": {"a barrier's change between two metals on one substrate": "an error of 0.44 eV, against a bar of 0.40 and 0.38 for predicting no change", "work of separation": "an error in a change of 1.04 J/m², against a bar of 0.45 and 0.54 for predicting no change"}}, "known_limit": "Against measurements of liquid metals on crystals with a gap, this method's works of separation did worse than predicting no change. They are those of ideal, clean faces, and can be many times the measured ones, above all on diamond, SiC and nitrides.", "warnings": ["Nothing tests how far the two crystals would react in time, or whether this interface could be grown. Other faces, endings or oxygen contents can give very different values."], "caution": "Some of these results are doubtful; see the notes after them.", "substrate": {"formula": "InSe", "space_group": "P-6m2", "lattice_lengths_A": [4.026, 4.026, 16.891], "face": "(0001)", "cells_in_the_ending": 1, "outer_planes_before_relaxing": "Se, In at 1.3 Å", "on_the_relaxed_bare_face": "each element's outermost atom lies at a depth of 0.0 Å for Se and 1.3 Å for In", "hse06_gap_eV": 1.1, "r2scan_rvv10_gap_without_spin_orbit_coupling_eV": 0.79, "spin_orbit_coupling_included": true, "bare_ionisation_energy_eV": 5.66, "bare_electron_affinity_eV": 4.56}, "film": {"formula": "BaMoO3", "space_group": "Pm-3m", "lattice_lengths_A": [4.03, 4.03, 4.03], "face": "(100)", "cells_in_the_ending": 1, "outer_planes_before_relaxing": "MoO₂, BaO at 2.0 Å", "on_the_relaxed_bare_face": "each element's outermost atom lies at a depth of 0.0 Å for O, 0.1 Å for Mo and 1.8 Å for Ba", "note": "The lattice lengths are the unstrained crystal's, and the bare levels the strained film's.", "bare_work_function_eV": 3.36}, "fit": "5 cells of BaMoO₃(100) on 6 of InSe(0001), with [010] along [11-20], in 84.2 Å² and 171 atoms; the film is strained by +3.8% and −0.1% in the plane and −1.1% along its normal", "values": {"electron_barrier_eV": 0.02, "hole_barrier_eV": 1.08, "work_of_separation_J_per_m2": 0.7, "shortest_distance_across_A": 2.64, "interface_dipole_eV": -1.23}, "standard_errors": {"electron_barrier_eV": 0.2, "hole_barrier_eV": 0.2, "interface_dipole_eV": 0.2}, "definitions": {"electron_barrier_eV": "The substrate's conduction edge less the Fermi level.", "hole_barrier_eV": "The Fermi level less the substrate's valence edge.", "work_of_separation_J_per_m2": "The energy to part the interface into two relaxed slabs, with the film still strained.", "shortest_distance_across_A": "The shortest distance between an atom of the substrate and one of the film.", "interface_dipole_eV": "How far joining raises the film's levels against the substrate's, from where a common vacuum level puts them.", "standard_errors": "Rough allowances for tied endings, a field in a slab, charge in r²SCAN's bands or a semimetal's gap on the k-mesh. They aren't statistical, and leave out the method's own error."}, "search": ["the learned potential PET-MAD, with D3's dispersion, relaxed 32 placings of 2 pairs of endings, and has a work of separation of 0.72 J/m² for this one", "InSe ends, before relaxing and in one cell of its face, in Se, In at 1.3 Å", "BaMoO₃ ends, before relaxing and in one cell of its face, in MoO₂, BaO at 2.0 Å"], "other_endings": ["in the same DFT with BaMoO₃ ending in BaO, MoO₂ at 2.0 Å, which ranks 0.09 J/m² behind: electron barrier −0.60 eV, hole barrier 1.70 eV, dipole −3.09 eV and work of separation 0.64 J/m², with a bare work function of 0.87 eV for BaMoO₃ and O–Se nearest across (its joined cell's furthest atom, of Se, moved 0.15 Å; less sure, for charge in r²SCAN's own bands and a negative barrier)"], "bonding": "shortest distance across 2.64 Å (Mo–Se, the film's atom first); contacts within 1.17 times their covalent radii and 0.7 Å of both atoms' shortest: Mo–Se 5.9 per nm² at 2.64–2.89 Å", "structure": {"cell_A": [[4.026, 0.0, 0.0], [0.0, 20.92, 0.0], [0.0, 0.0, 57.6]], "symbols": "Se In In Se Se In In Se Se In In Se Se In In Se Se In In Se Se In In Se Se In In Se Se In In Se Se In In Se Se In In Se Se In In Se Se In In Se Se In In Se Se In In Se Se In In Se Se In In Se Se In In Se Se In In Se Se In In Se Se In In Se Se In In Se Se In In Se Se In In Se Se In In Se Ba O Mo O O Ba O Mo O O Ba O Mo O O Ba O Mo O O Ba O Mo O O Ba O Mo O O Ba O Mo O O Ba O Mo O O Ba O Mo O O Ba O Mo O O Ba O Mo O O Ba O Mo O O Ba O Mo O O Ba O Mo O O Ba O Mo O O", "substrate_atoms": 96, "positions_from_the_learned_potential_A": [[0.0, 0.01, 7.18], [0.0, 2.33, 8.45], [0.0, 2.32, 11.24], [0.0, 0.0, 12.5], [2.01, 1.16, 15.63], [0.0, 0.0, 16.89], [0.0, 0.0, 19.68], [2.01, 1.16, 20.95], [0.0, 0.0, 24.07], [0.0, 2.32, 25.34], [0.0, 2.32, 28.13], [0.0, 0.0, 29.39], [2.01, 1.16, 32.52], [4.02, 0.01, 33.74], [3.85, 0.16, 36.49], [1.83, 1.17, 37.85], [2.02, 3.49, 7.18], [2.02, 5.82, 8.45], [2.01, 5.81, 11.24], [2.01, 3.49, 12.5], [0.0, 4.65, 15.63], [2.01, 3.49, 16.89], [2.01, 3.49, 19.68], [0.0, 4.65, 20.95], [2.01, 3.49, 24.07], [2.01, 5.81, 25.34], [2.01, 5.81, 28.13], [2.01, 3.49, 29.39], [0.0, 4.65, 32.52], [2.01, 3.48, 33.73], [1.77, 3.36, 36.47], [3.78, 4.47, 37.77], [0.0, 6.98, 7.18], [0.0, 9.3, 8.45], [0.0, 9.3, 11.24], [0.0, 6.97, 12.5], [2.01, 8.14, 15.63], [0.0, 6.97, 16.89], [0.0, 6.97, 19.68], [2.01, 8.14, 20.95], [0.0, 6.97, 24.07], [0.0, 9.3, 25.34], [0.0, 9.3, 28.13], [0.0, 6.97, 29.39], [2.01, 8.14, 32.52], [0.01, 6.96, 33.77], [0.34, 6.83, 36.58], [2.41, 8.01, 37.87], [2.02, 10.47, 7.18], [2.02, 12.79, 8.45], [2.01, 12.78, 11.24], [2.01, 10.46, 12.5], [0.0, 11.62, 15.63], [2.01, 10.46, 16.89], [2.01, 10.46, 19.68], [0.0, 11.62, 20.95], [2.01, 10.46, 24.07], [2.01, 12.78, 25.34], [2.01, 12.78, 28.13], [2.01, 10.46, 29.39], [0.0, 11.62, 32.52], [2.0, 10.45, 33.78], [1.89, 10.36, 36.62], [3.86, 11.64, 37.85], [0.0, 13.95, 7.18], [0.0, 16.28, 8.45], [0.0, 16.27, 11.24], [0.0, 13.95, 12.5], [2.01, 15.11, 15.63], [0.0, 13.95, 16.89], [0.0, 13.95, 19.68], [2.01, 15.11, 20.95], [0.0, 13.95, 24.07], [0.0, 16.27, 25.34], [0.0, 16.27, 28.13], [0.0, 13.95, 29.39], [2.01, 15.11, 32.52], [0.02, 13.95, 33.78], [0.41, 13.99, 36.61], [2.49, 15.28, 37.86], [2.02, 17.44, 7.18], [2.02, 19.76, 8.45], [2.01, 19.76, 11.24], [2.01, 17.43, 12.5], [0.0, 18.6, 15.63], [2.01, 17.43, 16.89], [2.01, 17.43, 19.68], [0.0, 18.6, 20.95], [2.01, 17.43, 24.07], [2.01, 19.76, 25.34], [2.01, 19.76, 28.13], [2.01, 17.43, 29.39], [0.0, 18.6, 32.52], [2.0, 17.44, 33.77], [1.92, 17.58, 36.6], [3.88, 18.82, 37.84], [1.31, 5.28, 50.31], [3.32, 3.19, 50.42], [3.32, 3.19, 48.45], [1.31, 3.19, 48.45], [3.32, 5.28, 48.47], [1.31, 5.28, 46.42], [3.32, 3.19, 46.44], [3.33, 3.16, 44.36], [1.32, 3.17, 44.38], [3.32, 5.29, 44.42], [1.3, 5.43, 42.48], [3.36, 3.26, 42.33], [3.42, 3.81, 40.39], [1.37, 3.61, 40.37], [3.29, 5.67, 40.51], [1.31, 1.1, 50.31], [3.32, 19.92, 50.42], [3.32, 19.92, 48.45], [1.31, 19.92, 48.45], [3.32, 1.09, 48.47], [1.31, 1.09, 46.42], [3.32, 19.93, 46.44], [3.33, 19.92, 44.43], [1.32, 19.92, 44.45], [3.34, 1.08, 44.35], [1.38, 1.12, 42.09], [3.36, 19.73, 42.47], [3.43, 19.58, 40.54], [1.36, 19.55, 40.55], [3.4, 0.49, 40.39], [1.31, 17.83, 50.31], [3.32, 15.74, 50.42], [3.32, 15.74, 48.45], [1.31, 15.74, 48.45], [3.32, 17.83, 48.47], [1.31, 17.83, 46.42], [3.32, 15.74, 46.44], [3.32, 15.71, 44.48], [1.3, 15.7, 44.5], [3.33, 17.81, 44.49], [1.32, 17.68, 42.48], [3.3, 15.64, 42.52], [3.23, 15.58, 40.56], [1.24, 15.6, 40.58], [3.31, 17.58, 40.58], [1.31, 13.65, 50.31], [3.32, 11.55, 50.42], [3.32, 11.56, 48.45], [1.31, 11.56, 48.45], [3.32, 13.65, 48.47], [1.31, 13.65, 46.42], [3.32, 11.56, 46.44], [3.32, 11.57, 44.48], [1.3, 11.57, 44.49], [3.32, 13.63, 44.5], [1.29, 13.6, 42.46], [3.32, 11.59, 42.51], [3.37, 11.61, 40.52], [1.33, 11.6, 40.55], [3.31, 13.59, 40.54], [1.31, 9.46, 50.31], [3.32, 7.37, 50.42], [3.32, 7.37, 48.45], [1.31, 7.37, 48.45], [3.32, 9.46, 48.47], [1.31, 9.46, 46.42], [3.32, 7.37, 46.44], [3.31, 7.42, 44.48], [1.3, 7.41, 44.49], [3.32, 9.49, 44.5], [1.28, 9.57, 42.46], [3.29, 7.51, 42.52], [3.21, 7.64, 40.56], [1.23, 7.6, 40.59], [3.3, 9.61, 40.55]], "relaxed_positions_A": [[0.0, 0.01, 7.18], [0.0, 2.33, 8.45], [0.0, 2.32, 11.24], [0.0, 0.0, 12.5], [2.01, 1.16, 15.63], [0.0, 0.0, 16.89], [0.0, 0.0, 19.68], [2.01, 1.16, 20.95], [0.0, 0.0, 24.07], [0.0, 2.32, 25.34], [0.0, 2.32, 28.13], [0.0, 0.0, 29.39], [2.01, 1.16, 32.52], [4.02, -0.01, 33.74], [3.89, 0.25, 36.47], [1.87, 1.27, 37.83], [2.02, 3.49, 7.18], [2.02, 5.82, 8.45], [2.01, 5.81, 11.24], [2.01, 3.49, 12.5], [0.0, 4.65, 15.63], [2.01, 3.49, 16.89], [2.01, 3.49, 19.68], [0.0, 4.65, 20.95], [2.01, 3.49, 24.07], [2.01, 5.81, 25.34], [2.01, 5.81, 28.13], [2.01, 3.49, 29.39], [0.0, 4.65, 32.52], [2.01, 3.47, 33.71], [1.83, 3.42, 36.43], [3.84, 4.5, 37.74], [0.0, 6.98, 7.18], [0.0, 9.3, 8.45], [0.0, 9.3, 11.24], [0.0, 6.97, 12.5], [2.01, 8.14, 15.63], [0.0, 6.97, 16.89], [0.0, 6.97, 19.68], [2.01, 8.14, 20.95], [0.0, 6.97, 24.07], [0.0, 9.3, 25.34], [0.0, 9.3, 28.13], [0.0, 6.97, 29.39], [2.01, 8.14, 32.52], [0.02, 6.97, 33.75], [0.23, 6.86, 36.54], [2.28, 8.01, 37.81], [2.02, 10.47, 7.18], [2.02, 12.79, 8.45], [2.01, 12.78, 11.24], [2.01, 10.46, 12.5], [0.0, 11.62, 15.63], [2.01, 10.46, 16.89], [2.01, 10.46, 19.68], [0.0, 11.62, 20.95], [2.01, 10.46, 24.07], [2.01, 12.78, 25.34], [2.01, 12.78, 28.13], [2.01, 10.46, 29.39], [0.0, 11.62, 32.52], [2.0, 10.49, 33.78], [1.8, 10.37, 36.61], [3.77, 11.67, 37.76], [0.0, 13.95, 7.18], [0.0, 16.28, 8.45], [0.0, 16.27, 11.24], [0.0, 13.95, 12.5], [2.01, 15.11, 15.63], [0.0, 13.95, 16.89], [0.0, 13.95, 19.68], [2.01, 15.11, 20.95], [0.0, 13.95, 24.07], [0.0, 16.27, 25.34], [0.0, 16.27, 28.13], [0.0, 13.95, 29.39], [2.01, 15.11, 32.52], [0.06, 13.95, 33.89], [2.38, 13.71, 36.25], [3.51, 15.61, 37.77], [2.02, 17.44, 7.18], [2.02, 19.76, 8.45], [2.01, 19.76, 11.24], [2.01, 17.43, 12.5], [0.0, 18.6, 15.63], [2.01, 17.43, 16.89], [2.01, 17.43, 19.68], [0.0, 18.6, 20.95], [2.01, 17.43, 24.07], [2.01, 19.76, 25.34], [2.01, 19.76, 28.13], [2.01, 17.43, 29.39], [0.0, 18.6, 32.52], [1.98, 17.4, 33.87], [1.7, 17.37, 36.79], [3.73, 18.97, 37.79], [1.4, 5.28, 50.23], [3.41, 3.18, 50.34], [3.41, 3.19, 48.37], [1.4, 3.19, 48.37], [3.41, 5.28, 48.39], [1.4, 5.28, 46.33], [3.41, 3.19, 46.36], [3.42, 3.16, 44.32], [1.4, 3.17, 44.33], [3.4, 5.3, 44.36], [1.38, 5.41, 42.4], [3.42, 3.22, 42.3], [3.46, 3.76, 40.33], [1.43, 3.6, 40.33], [3.35, 5.64, 40.46], [1.4, 1.09, 50.23], [3.41, 19.92, 50.34], [3.41, 19.92, 48.37], [1.4, 19.92, 48.37], [3.41, 1.09, 48.39], [1.4, 1.09, 46.33], [3.41, 19.93, 46.36], [3.43, 19.91, 44.37], [1.41, 19.91, 44.38], [3.42, 1.07, 44.31], [1.46, 1.09, 42.04], [3.45, 19.76, 42.41], [3.5, 19.61, 40.42], [1.48, 19.59, 40.44], [3.51, 0.52, 40.31], [1.4, 17.83, 50.23], [3.41, 15.74, 50.34], [3.41, 15.74, 48.37], [1.4, 15.74, 48.37], [3.41, 17.83, 48.39], [1.4, 17.83, 46.33], [3.41, 15.74, 46.36], [3.42, 15.72, 44.4], [1.41, 15.71, 44.41], [3.42, 17.8, 44.41], [1.44, 17.69, 42.35], [3.43, 15.64, 42.44], [3.43, 15.58, 40.4], [1.43, 15.6, 40.43], [3.46, 17.62, 40.49], [1.4, 13.65, 50.23], [3.41, 11.55, 50.34], [3.41, 11.55, 48.37], [1.4, 11.56, 48.37], [3.41, 13.65, 48.39], [1.4, 13.65, 46.33], [3.41, 11.56, 46.36], [3.41, 11.57, 44.41], [1.4, 11.57, 44.41], [3.41, 13.64, 44.42], [1.41, 13.62, 42.33], [3.41, 11.6, 42.43], [3.44, 11.62, 40.4], [1.42, 11.6, 40.42], [3.43, 13.59, 40.4], [1.4, 9.46, 50.23], [3.41, 7.37, 50.34], [3.41, 7.37, 48.37], [1.4, 7.37, 48.37], [3.41, 9.46, 48.39], [1.4, 9.46, 46.33], [3.41, 7.37, 46.36], [3.4, 7.42, 44.42], [1.38, 7.42, 44.42], [3.4, 9.5, 44.43], [1.36, 9.58, 42.34], [3.38, 7.51, 42.46], [3.29, 7.59, 40.49], [1.3, 7.56, 40.53], [3.37, 9.58, 40.46]], "largest_force_eV_per_A": 0.054}, "notes_on_the_results": {"warnings": ["The Fermi level has reached r²SCAN's own conduction band, whose carriers hold it back, so the barriers are less sure. The edges are read just behind the relaxed atoms.", "The joined cell has rearranged, moving an atom of In in InSe by 2.4 Å, and another search could end elsewhere."]}, "run_times": ["structure search with the learned potential PET-MAD and D3 (171 atoms): 276 s on 16 vCPUs (AMD EPYC).", "r²SCAN+rVV10 potentials and edges of a bulk crystal in our DFT code (8 atoms): 7 s on 16 vCPUs (AMD EPYC).", "HSE06 band edges of a bulk crystal in our DFT code (8 atoms): 10 s on 16 vCPUs (AMD EPYC).", "r²SCAN+rVV10 relaxation of a slab in our DFT code, 5 runs (75 to 171 atoms): 95 to 3,550 s each on 16 vCPUs (Intel Xeon).", "r²SCAN+rVV10 single point of a slab in our DFT code (171 atoms): 442 s on 60 vCPUs (Intel Xeon).", "r²SCAN+rVV10 single point of a slab in our DFT code, 3 runs (75 to 96 atoms): 36 to 391 s each on 16 vCPUs (Intel Xeon).", "r²SCAN+rVV10 single point of a slab in our DFT code (171 atoms): 1,799 s on 60 vCPUs (AMD EPYC)."]}